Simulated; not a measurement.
{"material": "Fm-3m Rh(110) on R3c BiFeO₃(11-20)", "family": "metals on semiconductors and insulators", "design": {"substrate": "BiFeO3", "film": "Rh", "fit": 1}, "method": "One abrupt interface between two stoichiometric slabs in vacuum, at 0 K, with the film strained to the substrate. Indices are on the axes of each space group's standard setting. Each crystal was relaxed beforehand in r²SCAN+rVV10 in VASP. The learned potential PET-MAD ranked its faces and endings, and with D3 chose the arrangement, and but for magnetic metals and some other magnets set the film's thinning and inner displacements and each slab's far face, which DFT holds as they are. r²SCAN+rVV10 in our DFT code (PAW, 480 eV, dipole correction) relaxed up to 6 Å on each side of the interface, and the same atoms of each slab alone, for up to three pairs of endings. The values are those of the pair with the highest work of separation less the cost of its two cuts, which is the potential's less what the bare slabs gain in DFT. Band edges are those of the unstrained bulk crystals in HSE06, plus any spin–orbit shift from r²SCAN in VASP, lined up by the atoms' potentials in each slab's middle, and followed to the interface along any field there.", "check_against_measurements": {"summary": "The barriers were compared with published measurements on 249 pairs, whatever face was measured and with a pair's two barriers related by its measured gap, and were 0.45 eV off for electrons and 0.53 for holes (root mean square), with the largest misses on wide gaps. Their differences between two substrates under one metal beat predicting none, though for electrons only narrowly without the gaps of over 5 eV, but those between two metals on one substrate didn't: they were 0.44 eV off against 0.38, though 70% of those measured at 0.2 eV or more had the right sign. The works were compared with those of 62 pairs, mostly from liquid drops on ceramics or glass and then raised by 28% (the median by which the solid metals' calculated surface energies exceed their liquids' measured surface tensions), and were 0.76 J/m² too high on average, most of all on nitrides, SiC and diamond, and their differences were worse than predicting none (1.04 against 0.54 J/m²). The dipole is unchecked. Where two metals' barriers were calculated to differ by 0.65 eV or more, the measured difference was typically a third of that, so a ranking of metals is the calculation's, and may not hold in real contacts. The 25 electron barriers that were calculated at 0.6 eV or less, with 1.5 eV or more for holes, were 0.5 eV too low on average. About a fifth of the library was added after this comparison: most of its magnets, ordered alloys and semimetals, every crystal of over 24 atoms, and those with Pr, Nd or a noble gas. Eleven electron barriers with those metals, seven of them Cr's, were then 0.77 eV off, or 0.43 without Cr on BN, which was 2.2 eV too low. Three more were stopped unfinished.", "properties": {"electron barrier": {"bar": "missed, with an error in a change of substrate of 0.63 eV, against a bar of 0.40 and 1.31 for predicting no change", "least_change_taken_as_resolved": "0.65 eV"}, "hole barrier": {"bar": "missed, with an error in a change of substrate of 0.80 eV, against a bar of 0.40 and 1.71 for predicting no change", "least_change_taken_as_resolved": "0.8 eV"}}, "failed": {"a barrier's change between two metals on one substrate": "an error of 0.44 eV, against a bar of 0.40 and 0.38 for predicting no change", "work of separation": "an error in a change of 1.04 J/m², against a bar of 0.45 and 0.54 for predicting no change"}}, "known_limit": "Against measurements of liquid metals on crystals with a gap, this method's works of separation did worse than predicting no change. They are those of ideal, clean faces, and can be many times the measured ones, above all on diamond, SiC and nitrides. Our DFT code often warns that a k-mesh, which is shifted off Γ, lacks the crystal's symmetry. For 107 bulk crystals with that warning, the HSE06 gaps were within 0.1 eV of VASP's. Its effect on the slabs is untested.", "warnings": ["HSE06 can miss a magnet's gap by over 1 eV. It makes those of iron(III)'s and chromium(III)'s oxides too wide, and those of manganese(II)'s compounds too narrow.", "Nothing tests how far the two crystals would react in time, or whether this interface could be grown. Other faces, endings or oxygen contents can give very different values."], "caution": "Some of these results are doubtful; see the notes after them.", "substrate": {"formula": "BiFeO3", "space_group": "R3c", "lattice_lengths_A": [5.558, 5.558, 13.717], "face": "(11-20)", "cells_in_the_ending": 1, "outer_planes_before_relaxing": "O, O at 0.4 Å, O at 1.3 Å, Bi₂Fe₂ at 1.7 Å (the cut goes through a plane of O₂, and leaves it partly filled, with O)", "on_the_relaxed_bare_face": "each element's outermost atom lies at a depth of 0.0 Å for O, 0.7 Å for Bi and 1.3 Å for Fe", "space_group_note": "The group is that without the spins. The cell was relaxed in a magnetic order of lower symmetry.", "hse06_gap_eV": 3.38, "r2scan_rvv10_gap_without_spin_orbit_coupling_eV": 1.89, "spin_orbit_coupling_included": false, "bare_ionisation_energy_eV": 6.34, "bare_electron_affinity_eV": 2.96}, "film": {"formula": "Rh", "space_group": "Fm-3m", "lattice_lengths_A": [3.795, 3.795, 3.795], "face": "(110)", "cells_in_the_ending": 1, "outer_planes_before_relaxing": "Rh, Rh at 1.3 Å, Rh at 2.7 Å", "note": "The lattice lengths are the unstrained crystal's, and the bare levels the strained film's.", "bare_work_function_eV": 4.54}, "fit": "4 cells of Rh(110) on 1 of BiFeO₃(11-20), with [1-10] along [1-10-1], in 44.0 Å² and 106 atoms; the film is strained by +4.4% and +3.6% in the plane and −1.8% along its normal", "values": {"electron_barrier_eV": 2.13, "hole_barrier_eV": 1.25, "work_of_separation_J_per_m2": 2.24, "shortest_distance_across_A": 1.94, "interface_dipole_eV": -0.55}, "standard_errors": {}, "definitions": {"electron_barrier_eV": "The substrate's conduction edge less the Fermi level.", "hole_barrier_eV": "The Fermi level less the substrate's valence edge.", "work_of_separation_J_per_m2": "The energy to part the interface into two relaxed slabs, with the film still strained.", "shortest_distance_across_A": "The shortest distance between an atom of the substrate and one of the film.", "interface_dipole_eV": "How far joining raises the film's levels against the substrate's, from where a common vacuum level puts them."}, "search": ["the learned potential PET-MAD, with D3's dispersion, relaxed 30 placings of 3 pairs of endings, and has a work of separation of 1.95 J/m² for this one", "BiFeO₃ ends, before relaxing and in one cell of its face, in O, O at 0.4 Å, O at 1.3 Å, Bi₂Fe₂ at 1.7 Å (the cut goes through a plane of O₂, and leaves it partly filled, with O)", "the potential has no spin, and was given Ga in place of Fe"], "other_endings": ["in the same DFT with BiFeO₃ ending in O, O at 0.4 Å, O at 1.1 Å, Bi₂Fe₂ at 1.5 Å (the cut goes through a plane of O₃, and leaves it partly filled, with O), which ranks 0.41 J/m² behind: electron barrier 1.06 eV, hole barrier 2.32 eV, dipole −0.47 eV and work of separation 1.94 J/m², with a bare ionisation energy of 7.32 eV for BiFeO₃ and Rh–O nearest across (its joined cell's furthest atom, of O, moved 0.72 Å; less sure, for the start of a reaction or of mixing)", "1 more pair of endings gave no result in DFT"], "bonding": "shortest distance across 1.94 Å (Rh–O, the film's atom first); contacts within 1.17 times their covalent radii and 0.7 Å of both atoms' shortest: Rh–O 9.1 per nm² at 1.94–2.00 Å, Rh–Bi 2.3 per nm² at 2.77 Å", "magnetism": ["bulk BiFeO₃ is antiferromagnetic, with 4.0 µB on Fe, which came lowest from 6 collinear starts in VASP's r²SCAN before it was relaxed, by 89 meV for each magnetic atom; longer and non-collinear orders weren't tried, and the real crystal's may differ", "in our DFT code's spheres, which differ from VASP's, its magnetic atoms nearest the interface have 3.4 to 3.5 µB on Fe, against 3.5 to 3.6 µB on Fe at the bare face; inside the slab they have 3.7 µB on Fe", "BiFeO₃'s cells are counted as magnetic ones, and its slab's moments needn't cancel", "BiFeO₃'s edges leave out spin–orbit coupling", "with spins started as in the bulk, the joined cell has 0.0 µB, and its parts 0.0"], "moments_of_the_structures_atoms_bohr_magnetons": [0.14, -0.21, -0.03, 0.0, -0.0, 3.59, -3.48, 0.12, 0.01, 0.09, -0.07, -0.08, -0.06, 0.0, 0.0, 3.71, -3.72, 0.06, 0.08, 0.07, -0.09, -0.07, -0.06, 0.0, 0.0, 3.72, -3.74, 0.06, 0.06, 0.07, -0.06, -0.07, -0.06, -0.0, 0.0, 3.74, -3.74, 0.06, 0.07, 0.06, -0.07, -0.06, -0.06, -0.0, 0.0, 3.74, -3.74, 0.06, 0.05, 0.08, -0.06, -0.08, -0.03, -0.0, 0.0, 3.71, -3.72, 0.06, 0.06, -0.06, -0.1, -0.05, 0.01, -0.0, 0.0, 3.47, -3.38, 0.02, 0.05, -0.05, 0.3, -0.01, 0.14, 0.0, 0.06, -0.01, 0.1, -0.0, 0.13, -0.34, 0.01, -0.12, 0.02, -0.05, -0.01, -0.11, 0.06, -0.14, 0.28, -0.01, 0.13, 0.01, 0.07, -0.02, 0.1, -0.03, 0.16, -0.25, 0.0, -0.13, 0.02, -0.06, -0.0, -0.09, 0.02, -0.13], "structure": {"cell_A": [[5.586, 0.0, 0.0], [0.056, 7.88, 0.0], [0.0, 0.0, 44.8]], "symbols": "O O O Bi Bi Fe Fe O O O O O O Bi Bi Fe Fe O O O O O O Bi Bi Fe Fe O O O O O O Bi Bi Fe Fe O O O O O O Bi Bi Fe Fe O O O O O O Bi Bi Fe Fe O O O O O O Bi Bi Fe Fe O O O Rh Rh Rh Rh Rh Rh Rh Rh Rh Rh Rh Rh Rh Rh Rh Rh Rh Rh Rh Rh Rh Rh Rh Rh Rh Rh Rh Rh Rh Rh Rh Rh Rh Rh Rh Rh", "substrate_atoms": 70, "positions_from_the_learned_potential_A": [[4.06, 2.03, 7.13], [4.91, 6.39, 6.96], [0.68, 3.94, 7.61], [2.9, 3.82, 8.08], [3.66, 0.0, 7.84], [0.04, 2.31, 8.27], [0.36, 5.73, 8.28], [0.05, 0.49, 8.62], [2.01, 5.81, 9.21], [4.42, 2.89, 9.61], [1.8, 2.57, 9.49], [4.82, 5.99, 9.82], [3.38, 0.29, 10.5], [5.58, 0.07, 10.94], [5.56, 4.09, 11.08], [3.05, 6.15, 10.84], [3.07, 2.18, 10.9], [3.35, 4.31, 11.4], [4.87, 2.12, 12.09], [1.76, 6.57, 12.2], [4.55, 6.59, 12.43], [2.11, 2.11, 12.58], [0.61, 4.24, 13.32], [2.86, 3.97, 13.7], [2.83, 0.03, 13.7], [0.33, 2.19, 13.7], [0.36, 6.13, 13.7], [0.58, 0.3, 14.08], [2.14, 6.05, 14.82], [4.52, 2.65, 14.97], [1.73, 2.65, 15.21], [4.93, 6.05, 15.36], [3.37, 0.3, 16.1], [0.04, 0.03, 16.48], [0.07, 3.97, 16.48], [3.15, 6.13, 16.48], [3.13, 2.19, 16.48], [3.4, 4.24, 16.86], [4.9, 2.11, 17.6], [1.76, 6.59, 17.75], [4.55, 6.59, 17.99], [2.11, 2.11, 18.13], [0.61, 4.24, 18.87], [2.86, 3.97, 19.26], [2.83, 0.03, 19.26], [0.33, 2.19, 19.26], [0.36, 6.13, 19.26], [0.58, 0.3, 19.64], [2.14, 6.05, 20.38], [4.53, 2.63, 20.48], [1.71, 2.63, 20.73], [4.91, 6.0, 20.85], [3.32, 0.29, 21.61], [5.54, 0.08, 21.95], [5.5, 3.99, 21.87], [3.02, 6.11, 22.13], [2.99, 2.22, 22.12], [3.36, 4.21, 22.31], [4.78, 2.05, 23.06], [1.63, 6.55, 23.4], [4.43, 6.63, 23.47], [1.86, 1.76, 23.56], [0.48, 4.15, 24.74], [2.82, 4.52, 25.96], [2.85, 0.43, 25.02], [0.23, 2.33, 24.63], [0.23, 5.91, 24.43], [1.27, 1.52, 26.0], [4.24, 1.97, 25.67], [0.15, 6.77, 26.09], [1.54, 6.59, 37.84], [2.92, 4.62, 36.7], [4.34, 6.6, 35.35], [2.92, 4.62, 34.0], [1.54, 6.59, 32.73], [2.93, 4.63, 31.44], [1.55, 6.6, 30.05], [2.92, 4.62, 28.8], [1.6, 6.56, 27.46], [1.52, 2.65, 37.84], [2.9, 0.68, 36.7], [4.31, 2.66, 35.35], [2.89, 0.68, 34.0], [1.51, 2.65, 32.73], [2.9, 0.7, 31.41], [1.52, 2.64, 30.09], [2.91, 0.66, 28.75], [1.49, 2.69, 27.58], [4.34, 6.59, 37.84], [0.13, 4.62, 36.7], [1.55, 6.6, 35.35], [0.13, 4.62, 34.0], [4.33, 6.59, 32.73], [0.13, 4.64, 31.41], [4.34, 6.6, 30.07], [0.13, 4.58, 28.79], [4.3, 6.55, 27.48], [4.31, 2.65, 37.84], [0.1, 0.68, 36.7], [1.52, 2.66, 35.35], [0.1, 0.68, 34.0], [4.3, 2.65, 32.73], [0.1, 0.68, 31.42], [4.29, 2.64, 30.07], [0.1, 0.68, 28.83], [4.3, 2.7, 27.54]], "relaxed_positions_A": [[4.06, 2.03, 7.13], [4.91, 6.39, 6.96], [0.68, 3.94, 7.61], [2.9, 3.82, 8.08], [3.66, 0.0, 7.84], [0.04, 2.31, 8.27], [0.36, 5.73, 8.28], [0.05, 0.49, 8.62], [2.01, 5.81, 9.21], [4.42, 2.89, 9.61], [1.8, 2.57, 9.49], [4.82, 5.99, 9.82], [3.38, 0.29, 10.5], [5.58, 0.07, 10.94], [5.56, 4.09, 11.08], [3.05, 6.15, 10.84], [3.07, 2.18, 10.9], [3.35, 4.31, 11.4], [4.87, 2.12, 12.09], [1.76, 6.57, 12.2], [4.55, 6.59, 12.43], [2.11, 2.11, 12.58], [0.61, 4.24, 13.32], [2.86, 3.97, 13.7], [2.83, 0.03, 13.7], [0.33, 2.19, 13.7], [0.36, 6.13, 13.7], [0.58, 0.3, 14.08], [2.14, 6.05, 14.82], [4.52, 2.65, 14.97], [1.73, 2.65, 15.21], [4.93, 6.05, 15.36], [3.37, 0.3, 16.1], [0.04, 0.03, 16.48], [0.07, 3.97, 16.48], [3.15, 6.13, 16.48], [3.13, 2.19, 16.48], [3.4, 4.24, 16.86], [4.9, 2.11, 17.6], [1.76, 6.59, 17.75], [4.55, 6.59, 17.99], [2.11, 2.11, 18.13], [0.61, 4.24, 18.87], [2.86, 3.97, 19.26], [2.83, 0.03, 19.26], [0.33, 2.19, 19.26], [0.36, 6.13, 19.26], [0.58, 0.3, 19.64], [2.14, 6.05, 20.38], [4.51, 2.65, 20.51], [1.71, 2.66, 20.75], [4.91, 5.99, 20.89], [3.35, 0.3, 21.57], [5.54, 0.11, 21.96], [5.51, 4.02, 21.91], [3.05, 6.13, 22.13], [3.02, 2.24, 22.1], [3.36, 4.23, 22.37], [4.78, 1.98, 23.1], [1.68, 6.56, 23.42], [4.48, 6.71, 23.52], [1.87, 1.74, 23.56], [0.33, 4.16, 24.59], [2.96, 4.57, 26.08], [2.93, 0.44, 24.96], [0.28, 2.32, 24.64], [0.3, 5.96, 24.48], [1.35, 1.54, 26.03], [4.31, 1.94, 25.71], [0.15, 6.81, 26.14], [1.55, 6.57, 37.88], [2.93, 4.61, 36.74], [4.34, 6.58, 35.39], [2.92, 4.61, 34.05], [1.54, 6.58, 32.77], [2.93, 4.61, 31.47], [1.55, 6.57, 30.12], [2.91, 4.59, 28.85], [1.56, 6.58, 27.53], [1.52, 2.63, 37.88], [2.9, 0.67, 36.74], [4.31, 2.64, 35.39], [2.9, 0.67, 34.05], [1.51, 2.64, 32.77], [2.9, 0.68, 31.44], [1.51, 2.64, 30.13], [2.91, 0.66, 28.8], [1.5, 2.66, 27.6], [4.34, 6.57, 37.88], [0.13, 4.61, 36.74], [1.55, 6.58, 35.39], [0.13, 4.61, 34.05], [4.33, 6.58, 32.77], [0.13, 4.62, 31.46], [4.34, 6.58, 30.12], [0.12, 4.58, 28.83], [4.33, 6.57, 27.53], [4.31, 2.63, 37.88], [0.11, 0.67, 36.74], [1.52, 2.64, 35.39], [0.1, 0.67, 34.05], [4.31, 2.64, 32.77], [0.1, 0.67, 31.45], [4.31, 2.64, 30.12], [0.1, 0.67, 28.85], [4.32, 2.65, 27.58]], "largest_force_eV_per_A": 0.04}, "notes_on_the_results": {"warnings": ["BiFeO₃'s bare levels, and so the dipole, are those of its partly filled plane, and may be far from a real surface's. So may the line-up, where the crystals hardly bond.", "The joined cell has rearranged, moving an atom of O in BiFeO₃ by 1.7 Å, and another search could end elsewhere.", "The crystals have begun to react or mix, and the values include that. These atoms have lost at least half of their shortest bonds to their own crystal, and are bonded to the other: 1 Bi of BiFeO₃ (from O to Rh).", "Alone, the slab of BiFeO₃ has rearranged, moving an atom of O by 2.6 Å. Its bare levels are that slab's, and the work is measured against it."]}, "run_times": ["structure search with the learned potential PET-MAD and D3 (106 atoms): 520 s on 16 vCPUs (AMD EPYC).", "r²SCAN+rVV10 potentials and edges of a bulk crystal in our DFT code (10 atoms): 40 s on 16 vCPUs (AMD EPYC).", "HSE06 band edges of a bulk crystal in our DFT code (10 atoms): 28 s on 16 vCPUs (AMD EPYC).", "r²SCAN+rVV10 relaxation of a slab in our DFT code, 7 runs (36 to 106 atoms): 20 to 1,501 s each on 16 vCPUs (AMD EPYC).", "r²SCAN+rVV10 single point of a slab in our DFT code (106 atoms): 8,504 s on 60 vCPUs (Intel Xeon).", "r²SCAN+rVV10 single point of a slab in our DFT code, 4 runs (36 to 70 atoms): 26 to 155 s each on 16 vCPUs (AMD EPYC).", "a step, with no result: 13,228 s on 60 vCPUs (Intel Xeon).", "r²SCAN+rVV10 single point of a slab in our DFT code (106 atoms): 460 s on 60 vCPUs (Intel Xeon)."]}